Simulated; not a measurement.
{"material": "P6₃/mmc Sc₂O₂S(0001) on R-3c TeO₃(0001)", "family": "junctions of semiconductors and insulators", "design": {"substrate": "TeO3", "film": "Sc2O2S", "fit": 1}, "method": "One abrupt interface between two stoichiometric slabs in vacuum, at 0 K, with the film strained to the substrate. Indices are on the axes of each space group's standard setting. Each crystal was relaxed beforehand in r²SCAN+rVV10 in VASP. The learned potential PET-MAD ranked its faces and endings, and with D3 chose the arrangement, and but for magnetic metals and some other magnets set the film's thinning and inner displacements and each slab's far face, which DFT holds as they are. r²SCAN+rVV10 in our DFT code (PAW, 480 eV, dipole correction) relaxed up to 6 Å on each side of the interface, and the same atoms of each slab alone, for up to three pairs of endings. The values are those of the pair with the highest work of separation less the cost of its two cuts, which is the potential's less what the bare slabs gain in DFT. Band edges are those of the unstrained bulk crystals in HSE06, plus any spin–orbit shift from r²SCAN in VASP, lined up by the atoms' potentials in each slab's middle, and followed to the interface along any field there.", "check_against_measurements": {"summary": "The valence offsets were compared with published measurements on 103 pairs, whatever face was measured, and the conduction offsets on 40, many of them derived from measured gaps. They were 0.91 and 0.93 eV off (root mean square). Half of the valence offsets were within 0.38 eV, but 19 missed by over 1 eV, and the worst by 3.9 eV. Sorted afterwards, those with a face that is said to be made neutral by a partly filled plane, or with a warning of a field, did no better than predicting no change, and those with a gap of over 6 eV were about 1.2 eV off. The work and the dipole are unchecked. About a fifth of the library was added after this comparison: most of its magnets, ordered alloys and semimetals, every crystal of over 24 atoms, and those with Pr, Nd or a noble gas.", "properties": {"valence offset": {"bar": "missed, with a mean error in a change of 0.92 eV, against a bar of 0.35 and 1.76 for predicting no change", "least_change_taken_as_resolved": "0.95 eV"}, "conduction offset": {"bar": "missed, with a mean error in a change of 0.70 eV, against a bar of 0.35 and 1.42 for predicting no change", "least_change_taken_as_resolved": "0.95 eV"}}}, "known_limit": "Our DFT code often warns that a k-mesh, which is shifted off Γ, lacks the crystal's symmetry. For 107 bulk crystals with that warning, the HSE06 gaps were within 0.1 eV of VASP's. Its effect on the slabs is untested.", "warnings": ["Nothing tests how far the two crystals would react in time, or whether this interface could be grown. Other faces, endings or oxygen contents can give very different values."], "caution": "Some of these results are doubtful; see the notes after them.", "substrate": {"formula": "TeO3", "space_group": "R-3c", "lattice_lengths_A": [4.883, 4.883, 13.041], "face": "(0001)", "cells_in_the_ending": 2, "outer_planes_before_relaxing": "O₃, Te₂ at 1.1 Å, O₆ at 2.2 Å", "on_the_relaxed_bare_face": "each element's outermost atom lies at a depth of 0.0 Å for O and 1.4 Å for Te", "hse06_gap_eV": 3.15, "r2scan_rvv10_gap_without_spin_orbit_coupling_eV": 2.13, "spin_orbit_coupling_included": true, "bare_ionisation_energy_eV": 11.22, "bare_electron_affinity_eV": 8.08}, "film": {"formula": "Sc2O2S", "space_group": "P6_3/mmc", "lattice_lengths_A": [3.527, 3.527, 12.538], "face": "(0001)", "cells_in_the_ending": 1, "outer_planes_before_relaxing": "O, Sc at 0.5 Å, S at 2.3 Å", "on_the_relaxed_bare_face": "each element's outermost atom lies at a depth of 0.0 Å for O, 0.6 Å for Sc and 2.2 Å for S", "note": "The lattice lengths are the unstrained crystal's, and the bare levels the strained film's.", "hse06_gap_eV": 3.24, "r2scan_rvv10_gap_without_spin_orbit_coupling_eV": 2.39, "spin_orbit_coupling_included": false, "bare_ionisation_energy_eV": 6.14, "bare_electron_affinity_eV": 2.9}, "fit": "7 cells of Sc₂O₂S(0001) on 4 of TeO₃(0001), with [1-540] along [11-20], in 82.6 Å² and 249 atoms; the film is strained by +4.7% and +4.7% in the plane and −3.1% along its normal", "values": {"valence_offset_eV": 1.84, "conduction_offset_eV": 1.94, "work_of_separation_J_per_m2": 2.02, "shortest_distance_across_A": 1.95, "interface_dipole_eV": -3.24, "alignment": "staggered (type II), with the lower conduction edge in TeO₃ and the higher valence edge in Sc₂O₂S"}, "standard_errors": {"valence_offset_eV": 0.13, "conduction_offset_eV": 0.13, "interface_dipole_eV": 0.13}, "definitions": {"valence_offset_eV": "The film's valence edge less the substrate's.", "conduction_offset_eV": "The film's conduction edge less the substrate's.", "work_of_separation_J_per_m2": "The energy to part the interface into two relaxed slabs, with the film still strained.", "shortest_distance_across_A": "The shortest distance between an atom of the substrate and one of the film.", "interface_dipole_eV": "How far joining raises the film's levels against the substrate's, from where a common vacuum level puts them.", "standard_errors": "Rough allowances for tied endings, a field in a slab, charge in r²SCAN's bands or a semimetal's gap on the k-mesh. They aren't statistical, and leave out the method's own error."}, "search": ["the learned potential PET-MAD, with D3's dispersion, relaxed 64 placings of 2 pairs of endings, and has a work of separation of 2.19 J/m² for this one", "TeO₃(0001) is made neutral by a partly filled outer plane, and ends, before relaxing and in 2 cells of its face, in O₃, Te₂ at 1.1 Å, O₆ at 2.2 Å", "Sc₂O₂S ends, before relaxing and in one cell of its face, in O, Sc at 0.5 Å, S at 2.3 Å"], "other_endings": [], "bonding": "shortest distance across 1.95 Å (Sc–O, the film's atom first); contacts within 1.17 times their covalent radii and 0.7 Å of both atoms' shortest: Sc–O 8.5 per nm² at 1.95–2.21 Å", "structure": {"cell_A": [[-4.883, 8.458, 0.0], [-4.883, -8.458, 0.0], [0.0, 0.0, 51.84]], "symbols": "O O O Te Te O O O O O O Te Te O O O O O O Te Te O O O O O O Te Te O O O O O O Te Te O O O O O O Te Te O O O O O O Te Te O O O O O O Te Te O O O O O O Te Te O O O O O O Te Te O O O O O O Te Te O O O O O O Te Te O O O O O O Te Te O O O O O O Te Te O O O O O O Te Te O O O O O O Te Te O O O O O O Te Te O O O O O O Te Te O O O O Sc S Sc O O Sc S Sc O O Sc S Sc O O Sc S Sc O O Sc S Sc O O Sc S Sc O O Sc S Sc O O Sc S Sc O O Sc S Sc O O Sc S Sc O O Sc S Sc O O Sc S Sc O O Sc S Sc O O Sc S Sc O O Sc S Sc O O Sc S Sc O O Sc S Sc O O Sc S Sc O O Sc S Sc O O Sc S Sc O O Sc S Sc O", "substrate_atoms": 144, "positions_from_the_learned_potential_A": [[-0.73, 0.32, 7.25], [-4.53, -7.33, 7.05], [-5.44, -2.26, 6.68], [-4.75, -2.86, 8.23], [-7.47, 1.42, 8.21], [-5.72, -1.55, 9.3], [-8.05, -0.12, 9.16], [-5.76, 1.49, 9.24], [-0.87, -1.47, 9.34], [-3.13, -0.13, 9.08], [-3.25, -2.72, 9.41], [-7.31, -1.47, 10.39], [-2.43, -1.38, 10.49], [-6.47, 2.91, 11.48], [-4.15, 1.36, 11.49], [-6.47, -0.1, 11.47], [-4.03, -1.31, 11.51], [-1.7, -2.81, 11.53], [-1.59, -0.03, 11.51], [-7.31, 4.23, 12.63], [-4.9, -0.0, 12.63], [-3.32, -2.93, 13.72], [-5.57, -1.41, 13.72], [-3.32, 0.11, 13.72], [-5.76, 1.3, 13.72], [-8.01, 2.82, 13.72], [-8.2, 0.11, 13.72], [-4.88, -2.82, 14.8], [-7.32, 1.41, 14.8], [-4.01, 1.52, 15.89], [-1.76, 0.0, 15.89], [-4.01, -1.52, 15.89], [-1.56, -2.71, 15.89], [-6.64, 0.0, 15.89], [-6.45, 2.71, 15.89], [-7.32, -1.41, 16.98], [-2.44, -1.41, 16.98], [-8.2, -0.11, 18.06], [-3.13, -2.82, 18.06], [-0.88, -1.3, 18.06], [-3.32, -0.11, 18.06], [-5.57, 1.41, 18.06], [-5.76, -1.3, 18.06], [-2.44, -4.23, 19.15], [-4.88, 0.0, 19.15], [-1.56, 0.11, 20.24], [-6.64, 2.82, 20.24], [-8.89, 1.3, 20.24], [-6.45, 0.11, 20.24], [-4.2, -1.41, 20.24], [-4.01, 1.3, 20.24], [-4.88, -2.83, 21.34], [-7.33, 1.4, 21.34], [-5.76, -1.48, 22.41], [-8.02, 0.0, 22.51], [-5.74, 1.47, 22.46], [-5.73, 6.94, 22.47], [-3.18, -0.02, 22.37], [-3.29, -2.75, 22.46], [-7.3, -1.46, 23.53], [-2.45, -1.39, 23.54], [-6.42, 2.92, 24.65], [-4.03, 1.48, 24.53], [-6.5, -0.2, 24.81], [-4.14, -1.31, 24.52], [-1.74, -2.7, 24.86], [-1.64, -0.08, 24.59], [-7.17, 4.23, 25.87], [-4.8, 0.14, 25.61], [-3.58, -0.37, 26.88], [-5.68, 1.36, 26.71], [-8.31, 0.17, 27.22], [-3.17, -3.91, 7.25], [-2.09, -3.1, 7.05], [-3.0, 1.97, 6.68], [-2.31, 1.37, 8.23], [-5.03, 5.65, 8.21], [-3.27, 2.68, 9.3], [-5.61, 4.11, 9.16], [-3.31, 5.72, 9.24], [-3.31, -5.7, 9.34], [-5.57, -4.36, 9.08], [-5.7, -6.95, 9.41], [-4.87, 2.76, 10.39], [-4.87, -5.61, 10.49], [-8.91, -1.32, 11.48], [-6.59, -2.87, 11.49], [-4.03, 4.13, 11.47], [-6.47, -5.54, 11.51], [-4.14, -7.04, 11.53], [-4.03, -4.25, 11.51], [-9.75, -0.0, 12.63], [-2.46, 4.23, 12.63], [-0.88, 1.3, 13.72], [-3.13, 2.82, 13.72], [-5.76, -4.12, 13.72], [-3.32, 5.53, 13.72], [-5.57, 7.05, 13.72], [-5.76, 4.34, 13.72], [-2.44, 1.41, 14.8], [-4.88, 5.64, 14.8], [-6.45, -2.71, 15.89], [-4.2, -4.23, 15.89], [-1.56, 2.71, 15.89], [-4.01, -6.94, 15.89], [-4.2, 4.23, 15.89], [-4.01, 6.94, 15.89], [-4.88, 2.82, 16.98], [-4.88, -5.64, 16.98], [-5.76, 4.12, 18.06], [-5.57, -7.05, 18.06], [-3.32, -5.53, 18.06], [-5.76, -4.34, 18.06], [-8.01, -2.82, 18.06], [-3.32, 2.93, 18.06], [-0.0, 0.0, 19.15], [-2.44, 4.23, 19.15], [-4.01, -4.12, 20.24], [-4.2, 7.05, 20.24], [-6.45, 5.53, 20.24], [-4.01, 4.34, 20.24], [-1.76, 2.82, 20.24], [-6.45, -2.93, 20.24], [-2.44, 1.41, 21.34], [-4.89, 5.65, 21.32], [-3.31, 2.79, 22.43], [-5.65, 4.25, 22.43], [-3.31, 5.7, 22.43], [-8.17, 2.71, 22.47], [-5.61, -4.26, 22.38], [-0.88, 1.52, 22.51], [-4.9, 2.85, 23.47], [-4.86, -5.6, 23.58], [-8.86, -1.38, 24.68], [-6.57, -2.94, 24.54], [-4.13, 4.21, 24.63], [-6.43, -5.57, 24.79], [-4.16, -6.99, 24.81], [-4.05, -4.33, 24.67], [-9.7, -0.05, 25.79], [-2.58, 4.21, 25.69], [-3.04, 2.88, 26.9], [-7.74, -2.85, 26.86], [-5.75, 4.42, 27.17], [-6.31, -4.09, 45.16], [-2.82, 2.75, 44.64], [-3.52, 4.77, 42.89], [-2.82, 2.75, 41.14], [-6.3, -4.09, 40.66], [-2.82, 2.75, 39.07], [-6.3, -4.09, 38.59], [-3.52, 4.77, 36.83], [-6.3, -4.1, 35.07], [-2.82, 2.75, 34.59], [-6.33, -4.09, 33.04], [-2.78, 2.79, 32.5], [-3.56, 4.59, 30.67], [-2.43, 2.52, 28.77], [-6.09, -4.25, 28.53], [-2.12, 0.74, 45.16], [-3.52, -0.87, 44.64], [-4.21, 1.14, 42.89], [-3.51, -0.87, 41.14], [-2.12, 0.74, 40.66], [-3.51, -0.87, 39.07], [-2.12, 0.74, 38.59], [-4.21, 1.14, 36.83], [-2.12, 0.74, 35.07], [-3.51, -0.87, 34.59], [-2.18, 0.75, 33.03], [-3.5, -0.96, 32.51], [-4.23, 1.13, 30.81], [-3.84, -0.9, 28.8], [-1.66, 0.74, 28.48], [-8.4, 1.95, 45.16], [-4.91, -8.12, 44.64], [-5.61, -6.11, 42.89], [-4.91, -8.12, 41.14], [-8.4, 1.95, 40.66], [-4.91, -8.12, 39.07], [-8.4, 1.95, 38.59], [-5.61, -6.11, 36.83], [-8.4, 1.95, 35.07], [-4.91, -8.12, 34.59], [-8.38, 1.95, 33.04], [-4.92, -8.14, 32.49], [-5.56, -6.12, 30.91], [-4.72, -8.14, 29.0], [-8.39, 2.19, 28.65], [-2.82, -2.88, 45.16], [-4.21, -4.5, 44.64], [-4.91, -2.48, 42.89], [-4.21, -4.5, 41.14], [-2.82, -2.89, 40.66], [-4.21, -4.5, 39.07], [-2.82, -2.89, 38.59], [-4.91, -2.48, 36.83], [-2.82, -2.89, 35.07], [-4.21, -4.5, 34.59], [-2.81, -2.89, 33.06], [-4.19, -4.49, 32.51], [-4.93, -2.51, 30.91], [-4.18, -4.45, 29.13], [-3.03, -2.78, 28.52], [-4.21, 6.78, 45.16], [-5.61, 5.17, 44.64], [-1.42, -1.28, 42.89], [-5.61, 5.17, 41.14], [-4.21, 6.78, 40.66], [-5.61, 5.17, 39.07], [-4.21, 6.78, 38.59], [-1.42, -1.28, 36.83], [-4.21, 6.78, 35.07], [-5.61, 5.17, 34.59], [-4.19, 6.76, 33.02], [-5.59, 5.16, 32.48], [-1.47, -1.25, 30.9], [-5.88, 5.4, 28.92], [-4.45, 6.73, 28.71], [-5.61, -0.47, 45.16], [-7.0, -2.08, 44.64], [-7.7, -0.07, 42.89], [-7.0, -2.08, 41.14], [-5.61, -0.47, 40.66], [-7.0, -2.08, 39.07], [-5.61, -0.47, 38.59], [-7.7, -0.07, 36.83], [-5.61, -0.47, 35.07], [-7.0, -2.08, 34.59], [-5.6, -0.44, 33.03], [-6.99, -2.07, 32.48], [-7.67, -0.08, 30.82], [-7.22, -2.42, 28.74], [-5.85, -0.95, 28.43], [-4.91, 3.16, 45.16], [-6.31, 1.54, 44.64], [-7.0, 3.56, 42.89], [-6.3, 1.54, 41.14], [-4.91, 3.16, 40.66], [-6.3, 1.54, 39.07], [-4.91, 3.16, 38.59], [-7.0, 3.56, 36.83], [-4.91, 3.15, 35.07], [-6.3, 1.54, 34.59], [-4.89, 3.14, 33.03], [-6.35, 1.57, 32.49], [-6.95, 3.62, 30.84], [-6.73, 0.97, 28.31], [-4.43, 1.38, 29.19]], "relaxed_positions_A": [[-0.73, 0.32, 7.25], [-4.53, -7.33, 7.05], [-5.44, -2.26, 6.68], [-4.75, -2.86, 8.23], [-7.47, 1.42, 8.21], [-5.72, -1.55, 9.3], [-8.05, -0.12, 9.16], [-5.76, 1.49, 9.24], [-0.87, -1.47, 9.34], [-3.13, -0.13, 9.08], [-3.25, -2.72, 9.41], [-7.31, -1.47, 10.39], [-2.43, -1.38, 10.49], [-6.47, 2.91, 11.48], [-4.15, 1.36, 11.49], [-6.47, -0.1, 11.47], [-4.03, -1.31, 11.51], [-1.7, -2.81, 11.53], [-1.59, -0.03, 11.51], [-7.31, 4.23, 12.63], [-4.9, -0.0, 12.63], [-3.32, -2.93, 13.72], [-5.57, -1.41, 13.72], [-3.32, 0.11, 13.72], [-5.76, 1.3, 13.72], [-8.01, 2.82, 13.72], [-8.2, 0.11, 13.72], [-4.88, -2.82, 14.8], [-7.32, 1.41, 14.8], [-4.01, 1.52, 15.89], [-1.76, 0.0, 15.89], [-4.01, -1.52, 15.89], [-1.56, -2.71, 15.89], [-6.64, 0.0, 15.89], [-6.45, 2.71, 15.89], [-7.32, -1.41, 16.98], [-2.44, -1.41, 16.98], [-8.2, -0.11, 18.06], [-3.13, -2.82, 18.06], [-0.88, -1.3, 18.06], [-3.32, -0.11, 18.06], [-5.57, 1.41, 18.06], [-5.76, -1.3, 18.06], [-2.44, -4.23, 19.15], [-4.88, 0.0, 19.15], [-1.56, 0.11, 20.24], [-6.64, 2.82, 20.24], [-8.89, 1.3, 20.24], [-6.45, 0.11, 20.24], [-4.2, -1.41, 20.24], [-4.01, 1.3, 20.24], [-4.88, -2.83, 21.35], [-7.33, 1.4, 21.35], [-5.77, -1.49, 22.38], [-7.99, 0.01, 22.49], [-5.75, 1.49, 22.45], [-5.75, 6.92, 22.45], [-3.16, -0.03, 22.34], [-3.3, -2.73, 22.43], [-7.29, -1.45, 23.53], [-2.46, -1.39, 23.53], [-6.4, 2.94, 24.64], [-4.04, 1.48, 24.52], [-6.47, -0.21, 24.81], [-4.14, -1.28, 24.48], [-1.78, -2.69, 24.83], [-1.66, -0.07, 24.54], [-7.16, 4.23, 25.88], [-4.77, 0.14, 25.6], [-3.59, -0.44, 26.88], [-5.62, 1.36, 26.72], [-8.31, 0.14, 27.2], [-3.17, -3.91, 7.25], [-2.09, -3.1, 7.05], [-3.0, 1.97, 6.68], [-2.31, 1.37, 8.23], [-5.03, 5.65, 8.21], [-3.27, 2.68, 9.3], [-5.61, 4.11, 9.16], [-3.31, 5.72, 9.24], [-3.31, -5.7, 9.34], [-5.57, -4.36, 9.08], [-5.7, -6.95, 9.41], [-4.87, 2.76, 10.39], [-4.87, -5.61, 10.49], [-8.91, -1.32, 11.48], [-6.59, -2.87, 11.49], [-4.03, 4.13, 11.47], [-6.47, -5.54, 11.51], [-4.14, -7.04, 11.53], [-4.03, -4.25, 11.51], [-9.75, -0.0, 12.63], [-2.46, 4.23, 12.63], [-0.88, 1.3, 13.72], [-3.13, 2.82, 13.72], [-5.76, -4.12, 13.72], [-3.32, 5.53, 13.72], [-5.57, 7.05, 13.72], [-5.76, 4.34, 13.72], [-2.44, 1.41, 14.8], [-4.88, 5.64, 14.8], [-6.45, -2.71, 15.89], [-4.2, -4.23, 15.89], [-1.56, 2.71, 15.89], [-4.01, -6.94, 15.89], [-4.2, 4.23, 15.89], [-4.01, 6.94, 15.89], [-4.88, 2.82, 16.98], [-4.88, -5.64, 16.98], [-5.76, 4.12, 18.06], [-5.57, -7.05, 18.06], [-3.32, -5.53, 18.06], [-5.76, -4.34, 18.06], [-8.01, -2.82, 18.06], [-3.32, 2.93, 18.06], [0.0, 0.0, 19.15], [-2.44, 4.23, 19.15], [-4.01, -4.12, 20.24], [-4.2, 7.05, 20.24], [-6.45, 5.53, 20.24], [-4.01, 4.34, 20.24], [-1.76, 2.82, 20.24], [-6.45, -2.93, 20.24], [-2.44, 1.41, 21.35], [-4.89, 5.65, 21.33], [-3.32, 2.77, 22.4], [-5.63, 4.24, 22.4], [-3.31, 5.74, 22.4], [-8.19, 2.67, 22.47], [-5.59, -4.27, 22.36], [-0.88, 1.53, 22.48], [-4.9, 2.86, 23.47], [-4.88, -5.61, 23.6], [-8.83, -1.33, 24.63], [-6.58, -2.94, 24.48], [-4.12, 4.23, 24.56], [-6.44, -5.55, 24.78], [-4.24, -7.0, 24.85], [-4.04, -4.33, 24.61], [-9.74, -0.09, 25.81], [-2.6, 4.25, 25.65], [-3.15, 2.95, 26.84], [-7.75, -2.8, 26.78], [-5.7, 4.5, 27.08], [-6.33, -4.1, 45.18], [-2.84, 2.75, 44.66], [-3.54, 4.76, 42.9], [-2.84, 2.75, 41.15], [-6.33, -4.1, 40.67], [-2.84, 2.75, 39.09], [-6.33, -4.1, 38.6], [-3.54, 4.76, 36.85], [-6.33, -4.1, 35.09], [-2.84, 2.75, 34.6], [-6.34, -4.09, 33.03], [-2.8, 2.79, 32.54], [-3.57, 4.6, 30.66], [-2.31, 2.5, 28.59], [-6.08, -4.22, 28.44], [-2.14, 0.74, 45.18], [-3.54, -0.88, 44.66], [-4.24, 1.14, 42.9], [-3.54, -0.88, 41.15], [-2.14, 0.73, 40.67], [-3.54, -0.88, 39.09], [-2.14, 0.73, 38.6], [-4.24, 1.14, 36.85], [-2.14, 0.73, 35.09], [-3.54, -0.88, 34.6], [-2.16, 0.73, 33.04], [-3.54, -0.95, 32.55], [-4.16, 1.12, 30.87], [-3.96, -1.09, 28.77], [-1.28, 0.99, 28.01], [-8.42, 1.94, 45.18], [-4.94, -8.13, 44.66], [-5.63, -6.11, 42.9], [-4.93, -8.13, 41.15], [-8.42, 1.94, 40.67], [-4.93, -8.13, 39.09], [-8.42, 1.94, 38.6], [-5.63, -6.11, 36.85], [-8.42, 1.94, 35.09], [-4.93, -8.13, 34.6], [-8.42, 1.96, 33.03], [-4.96, -8.13, 32.53], [-5.59, -6.15, 30.85], [-4.69, -8.14, 29.0], [-8.31, 2.2, 28.64], [-2.84, -2.89, 45.18], [-4.24, -4.5, 44.66], [-4.94, -2.49, 42.9], [-4.24, -4.5, 41.15], [-2.84, -2.89, 40.67], [-4.24, -4.5, 39.09], [-2.84, -2.89, 38.6], [-4.93, -2.49, 36.85], [-2.84, -2.89, 35.09], [-4.24, -4.5, 34.6], [-2.81, -2.9, 33.04], [-4.24, -4.49, 32.55], [-4.94, -2.53, 30.88], [-4.2, -4.49, 29.1], [-3.06, -2.88, 28.45], [-4.24, 6.78, 45.18], [-5.63, 5.16, 44.66], [-1.45, -1.28, 42.9], [-5.63, 5.16, 41.15], [-4.24, 6.78, 40.67], [-5.63, 5.16, 39.09], [-4.24, 6.78, 38.6], [-1.45, -1.28, 36.85], [-4.24, 6.78, 35.09], [-5.63, 5.17, 34.6], [-4.24, 6.76, 33.0], [-5.61, 5.16, 32.53], [-1.57, -1.15, 30.74], [-5.89, 5.38, 28.87], [-4.45, 6.72, 28.69], [-5.63, -0.47, 45.18], [-7.03, -2.08, 44.66], [-7.73, -0.07, 42.9], [-7.03, -2.09, 41.15], [-5.63, -0.47, 40.67], [-7.03, -2.08, 39.09], [-5.63, -0.47, 38.6], [-7.72, -0.07, 36.85], [-5.63, -0.47, 35.09], [-7.03, -2.08, 34.6], [-5.62, -0.44, 33.02], [-7.03, -2.07, 32.52], [-7.66, -0.07, 30.82], [-7.27, -2.44, 28.7], [-5.91, -0.98, 28.4], [-4.93, 3.15, 45.18], [-6.33, 1.54, 44.66], [-7.03, 3.55, 42.9], [-6.33, 1.54, 41.15], [-4.93, 3.15, 40.67], [-6.33, 1.54, 39.09], [-4.93, 3.15, 38.6], [-7.03, 3.55, 36.85], [-4.93, 3.15, 35.09], [-6.33, 1.54, 34.6], [-4.92, 3.13, 33.02], [-6.4, 1.56, 32.54], [-6.92, 3.62, 30.77], [-6.78, 0.93, 28.23], [-4.0, 1.13, 29.25]], "largest_force_eV_per_A": 0.062}, "notes_on_the_results": {"warnings": ["The slab of TeO₃ carries a field, by which its levels are put 0.84 eV higher at the interface than in its middle. The values are less sure for that.", "Alone, the slab of TeO₃ has states deep in its gap, as a face that isn't fully reconstructed does. Its bare levels, the dipole and the work may therefore be far from a real surface's, and so may the line-up where the crystals hardly bond.", "In the slab of Sc₂O₂S, the elements' potentials have shifted from the bulk's by amounts that differ by 0.32 eV, and their mean places its edges.", "The joined cell has next to no gap in r²SCAN, so the offsets depend on how the states there are filled.", "The joined cell has rearranged, moving an atom of O in TeO₃ by 2.2 Å and an atom of O in Sc₂O₂S by 2.3 Å, and another search could end elsewhere.", "Alone, the slab of TeO₃ has rearranged, moving an atom of O by 1.8 Å, much as in the joined cell. Its bare levels are that slab's, and the work is measured against it."]}, "run_times": ["structure search with the learned potential PET-MAD and D3 (249 atoms): 1,689 s on 16 vCPUs (AMD EPYC).", "r²SCAN+rVV10 potentials and edges of a bulk crystal in our DFT code, 2 runs (8 to 10 atoms): 7 s each on 16 vCPUs (Intel Xeon).", "HSE06 band edges of a bulk crystal in our DFT code, 2 runs (8 to 10 atoms): 10 to 11 s each on 16 vCPUs (AMD EPYC).", "r²SCAN+rVV10 relaxation of a slab in our DFT code, 3 runs (105 to 249 atoms): 120 to 510 s each on 16 vCPUs (Intel Xeon).", "r²SCAN+rVV10 single point of a slab in our DFT code (249 atoms): 508 s on 60 vCPUs (Intel Xeon).", "r²SCAN+rVV10 single point of a slab in our DFT code, 2 runs (105 to 144 atoms): 128 to 267 s each on 16 vCPUs (Intel Xeon)."]}